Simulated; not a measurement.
{"reaction": "Al(C2H5)3 + Si2H6 → Al(C2H5)2(SiH3) + SiH3CH2CH3", "what": "Silylation in the gas: C2H5 on Al changes places with SiH3 on the Si of Si2H6.", "about": "One reaction of two uncharged molecules in the gas. The first is a precursor for atomic layer or chemical vapour deposition, a fragment of one or the product of its earlier exchanges, and the other a co-reactant, etchant, by-product or radical that it may meet. Such reactions run where doses overlap, and are only analogues of those on a surface. The reaction was listed by rule, so the same pair may react faster in another way, and its molecules may never have been made. Each is taken as a monomer, though some, such as BH3 and many of Al's, dimerise. Formulas show which atoms are joined, and no multiple bonds.", "method": {"program": "PySCF 2.15.1, in Gaussian basis sets with density fitting. Elements beyond Kr have scalar-relativistic core potentials, and lighter ones no relativity.", "search": "The learned potential OrbMol-v2 searched each molecule's shapes, conformers and spins. It sought the path from random guesses with the bonds half made, and by drawing the free molecules together, and followed each saddle down on both sides. Isomers of one complex are taken to interconvert freely.", "structures": "The lowest few forms of each molecule and the lowest path's saddles were relaxed in ωB97X-D3(BJ), in def2-TZVP with def2-SVP on C and H. So were that path's intermediates, and the reactants' complex and the deepest one where the potential binds them by over 34 kJ/mol, in one whole spin. That functional also gave the harmonic vibrations (by finite differences), the dipoles, the Mayer bond orders and the Hirshfeld charges, whose free atoms are spherical, spin-restricted Hartree–Fock ones.", "energies": "Single points on those structures in def2-TZVPD, with no counterpoise correction. ωB97M-V is the main method, and each molecule has the spin that is lowest in it. Open shells are unrestricted, and so is a singlet saddle, pair's complex or molecule with a partly filled d shell, where ωB97X-D3(BJ) finds that lower. Those states were tested for stability only in that functional, from which the others start. The d⁰ molecules of Cr, Ru and Os were tested too, unless a doubt says otherwise, but are taken as open shells only where all four functionals prefer that by 8 kJ/mol or more, since exact exchange favours it. Other singlet molecules are restricted and untested. r²SCAN has no exact exchange, and usually puts barriers too low. Spin–orbit coupling is left out, but for the levels of free O, OH and halogen atoms, which are from separate first-order PBE0 runs in our DFT code.", "CCSD(T)": "On restricted Hartree–Fock orbitals with a frozen core, in def2-TZVPP, plus MP2's change on going to def2-QZVPP. It isn't extrapolated to a complete basis. Transition metals' outer s and p shells, and the d shells of Ga to Br and In to I, are correlated in these valence bases with no counterpoise correction, which overbinds their saddles and complexes (by up to 26 kJ/mol, or 39%, in a few tests in MP2).", "thermal_terms": "Ideal gases at 1 bar, of rigid rotors with unscaled harmonic vibrations, each in one conformer. The entropy of modes under about 100 cm⁻¹ is damped by Grimme's formula. All the methods share these terms.", "rates": "Transition-state theory from the free reactants over each saddle, with Eckart's tunnelling. That is in series with their meeting, as hard spheres 5 Å across, and with the products' parting, by detailed balance with such a meeting (or for a single product, with its falling apart at kT/h). They're forward rates, in the limit of high pressure, with any complex in a steady state. An error of 10 kJ/mol changes one eightfold at 300 °C. The shared entropies' error can be tenfold too, and isn't in the spread."}, "known_errors": ["Against measurements on small molecules, ωB97M-V missed three of our five marks. Its reaction enthalpies are off by 7 kJ/mol on average (8%) in 27 cases with no transition metal, which passed, and by 20 (24%) in 14 with one, which missed. Its 16 rates of abstraction are off threefold on average, which passed. Its 12 other rates are off twentyfold, and their changes between like cases by 106%, which missed. The worst are its only two of transition metals: Ti(NMe2)4 with NH3 is ten million times too slow, for no known reason, and Fe(CO)4 with H2, which changes spin, 20,000 times too fast. Its 20 activation energies are off by 7 kJ/mol (42%), which missed. In that order CCSD(T), which lacks that Ti case, is off by 6%, 16%, elevenfold, eightfold and 21%. Four more cases have no calculated rate. Nearly all the rates are of silanes and germanes, and none is of Mo, W, Ru, Rh or Ir, nor of an exchange between centres, a silylation, an addition to an oxo or a transfer of O.", "In 47 random cases with a rate, most of them small, a separate search from other random starts gave one over ten times higher in 1 (2%), by 300,000 times, and over ten times lower in 2.", "DFT refines only the potential's lowest saddle for a stage, unless that fails. "], "molecules": {"Al(C2H5)3": {"spin": "singlet", "reacting_bonds": ["Al–C 1.96 Å, order 1.03"], "charges_e": ["Al +0.57"], "dipole_D": 0.0, "symmetry_number": 3}, "Si2H6": {"spin": "singlet", "reacting_bonds": ["Si–Si 2.33 Å, order 0.95"], "charges_e": ["Si +0.20"], "dipole_D": 0.0, "symmetry_number": 6}, "Al(C2H5)2(SiH3)": {"spin": "singlet", "reacting_bonds": ["Al–Si 2.45 Å, order 0.93"], "charges_e": ["Al +0.49"], "dipole_D": 1.45, "symmetry_number": 1}, "SiH3CH2CH3": {"spin": "singlet", "reacting_bonds": ["Si–C 1.87 Å, order 1.06"], "charges_e": ["Si +0.30"], "dipole_D": 0.87, "symmetry_number": 1}}, "reaction_enthalpy_at_298_K_kJ_mol": {"ωB97M-V": -6.7, "PW6B95-D3(BJ)": -8.4, "PBE0-D3(BJ)": -9.5, "r²SCAN-D4": -6.8, "CCSD(T)": -8.6, "range": "2.8 kJ/mol, of values near zero", "signs": "agree"}, "of_which_zero_point_kJ_mol": 3.0, "reaction_entropy_at_298_K_J_mol_K": 22.8, "ωB97M-V_reaction_free_energy_at_1_bar_kJ_mol": {"100 °C": -15.2, "200 °C": -17.5, "300 °C": -19.7, "400 °C": -21.8}, "paths": [{"whole_spin": "singlet", "tries": 208, "path": "The lowest found. A lower one may exist.", "stages": [{"saddle_between": "the reactants' complex and the products' complex, by descents in DFT", "imaginary_mode_cm-1": "307i", "enthalpy_over_the_free_reactants_at_298_K_kJ_mol": {"ωB97M-V": 117.5, "PW6B95-D3(BJ)": 98.6, "PBE0-D3(BJ)": 95.5, "r²SCAN-D4": 99.2, "range": "22.0 kJ/mol, 21% of their mean size", "signs": "agree"}, "of_which_zero_point_kJ_mol": 13.8, "entropy_at_298_K_J_mol_K": -188.6, "parting": ["Al–C 2.13 Å, order 0.51", "Si–Si 2.61 Å, order 0.56"], "forming": ["Al–Si 2.51 Å, order 0.48", "Si–C 2.20 Å, order 0.55"], "other_bonds_between_the_two": ["Al–Si 2.57 Å, order 0.35"], "charge_on_the_first_reactants_atoms_e": 0.02, "structure_Å": "Al 0.00 0.00 0.00; C 1.78 -0.44 1.08; H 1.92 -1.02 2.00; H 1.61 -1.25 0.34; C 3.07 0.29 0.68; H 3.90 -0.42 0.53; H 3.38 1.00 1.46; H 2.95 0.85 -0.26; C 0.64 0.61 -1.75; H 1.25 1.52 -1.70; H -0.26 0.88 -2.34; C 1.41 -0.51 -2.49; H 0.80 -1.43 -2.57; H 1.69 -0.22 -3.52; H 2.34 -0.78 -1.97; C -1.27 -1.49 0.22; H -2.00 -1.24 1.00; H -1.86 -1.55 -0.72; C -0.62 -2.85 0.51; H -1.36 -3.67 0.57; H 0.11 -3.14 -0.26; H -0.08 -2.84 1.47; Si 0.57 0.88 2.35; H -0.25 -0.18 3.00; H -0.03 2.18 2.85; H 1.90 1.05 3.01; Si -1.22 2.03 0.84; H -0.61 3.38 0.75; H -2.21 1.94 1.93; H -1.96 1.80 -0.45"}], "lowest_complexes_found": [{"what": "the products' complex", "enthalpy_over_the_free_reactants_at_298_K_kJ_mol": {"ωB97M-V": -37.5, "PW6B95-D3(BJ)": -44.1, "PBE0-D3(BJ)": -44.6, "r²SCAN-D4": -37.8, "range": "7.1 kJ/mol, 17% of their mean size", "signs": "agree"}, "entropy_at_298_K_J_mol_K": -155.7, "parting": ["Al–C 3.82 Å, order 0.00", "Si–Si 3.61 Å, order 0.03"], "forming": ["Al–Si 2.46 Å, order 0.89", "Si–C 1.86 Å, order 1.09"], "other_bonds_between_the_two": ["Al–Si 3.10 Å, order 0.16", "Al–H 1.96 Å, order 0.20"], "charge_on_the_first_reactants_atoms_e": -0.01}]}], "rates": {"°C": [100, 200, 300, 400], "log10_rate_constant_cm3_per_molecule_and_s": {"ωB97M-V": [-32.6, -28.9, -26.5, -24.7], "PW6B95-D3(BJ)": [-30.0, -26.9, -24.8, -23.3], "PBE0-D3(BJ)": [-29.6, -26.5, -24.5, -23.0], "r²SCAN-D4": [-30.1, -26.9, -24.8, -23.3], "range": [3.0, 2.4, 2.0, 1.7]}, "ωB97M-V_log10_chance_per_collision": [-23.2, -19.5, -17.1, -15.4], "ωB97M-V_limited_at_300_°C_by": "a saddle", "ωB97M-V_tunnelling_factor_at_the_highest_saddle": [1.1, 1.0, 1.0, 1.0]}, "run_times": ["search over shapes, conformers and spins, with the learned potential OrbMol-v2, 4 runs (8 to 22 atoms): 15 to 98 s each on 4 vCPUs (AMD EPYC, Intel Xeon).", "ωB97X-D3(BJ) relaxations and vibrations, and single points in four functionals, in PySCF, 2 runs (19 to 22 atoms): 856 to 914 s each on 8 vCPUs (AMD EPYC).", "ωB97X-D3(BJ) relaxations and vibrations, and single points in four functionals, in PySCF, 2 runs (8 to 11 atoms): 60 to 109 s each on 4 vCPUs (AMD EPYC).", "search for a reaction's path, with the learned potential OrbMol-v2, 2 runs (30 atoms): 1,085 to 1,780 s each on 16 vCPUs (AMD EPYC).", "ωB97X-D3(BJ) saddle search and vibrations, and single points in four functionals, in PySCF (30 atoms): 5,917 s on 8 vCPUs (AMD EPYC).", "ωB97X-D3(BJ) relaxation of a complex, its vibrations, and single points in four functionals, in PySCF (30 atoms): 3,403 s on 8 vCPUs (AMD EPYC).", "CCSD(T) in a triple-zeta basis, and MP2 in that and a quadruple-zeta one, in PySCF (22 atoms): 1,993 s on 32 vCPUs (AMD EPYC).", "CCSD(T) in a triple-zeta basis, and MP2 in that and a quadruple-zeta one, in PySCF (8 atoms): 59 s on 4 vCPUs (AMD EPYC).", "CCSD(T) in a triple-zeta basis, and MP2 in that and a quadruple-zeta one, in PySCF (19 atoms): 1,818 s on 16 vCPUs (AMD EPYC).", "CCSD(T) in a triple-zeta basis, and MP2 in that and a quadruple-zeta one, in PySCF (11 atoms): 120 s on 8 vCPUs (AMD EPYC)."]}